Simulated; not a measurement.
{"formula": "Ga2Al2As2O9", "space_group": "Pbam", "property": "Bader charges", "method": {"name": "r²SCAN, with Bader's analysis of the density", "program": "our DFT code", "known_error": "In our tests on over 100 crystals, our DFT code's and VASP's mean charges of an element differed by 0.01 e in the median, and by about 0.3 e at most, in perchlorates, where our DFT code's match a calculation with all the electrons."}, "notes": ["Sites are numbered by element in the order of the structure's list, and are given only where an element's atoms differ by 0.05 e or more.", "A Bader charge is not an oxidation state: in a salt it's usually smaller, and in an alloy it also counts how the atoms share the space.", "Our own script averages the atoms' charges, and gives any maximum of the density on a bond between two like atoms of a non-metal or metalloid to those atoms.", "The remaining notes are on the crystal's structure and ground state.", "The gap in r²SCAN is typically 20 to 30% too narrow, by our tests."], "structure": {"cell": {"a": 7.787, "b": 7.935, "c": 5.645}, "sites": [["Ga", "4g", 0.1559, 0.3376, 0], ["Al", "4e", 0, 0, 0.245], ["As", "4h", 0.1892, 0.6851, 0.5], ["O", "2c", 0, 0.5, 0], ["O", "4g", 0.1177, 0.8988, 0], ["O", "4h", 0.1354, 0.9082, 0.5], ["O", "8i", 0.1501, 0.1942, 0.2664]], "relaxed_in": "r²SCAN", "starting_structure": "a guess, made by putting other elements into another crystal's structure, and relaxing or resizing it with learned potentials"}, "values": {"mean_charges_e": {"Ga": 2.0, "Al": 2.59, "As": 1.84, "O": -1.43}, "charges_of_unlike_sites_e": {"O1": -1.34, "O2": -1.55, "O3": -1.47, "O4": -1.37}, "mean_basin_volumes_Å3": {"Ga": 8.5, "Al": 3.1, "As": 15.8, "O": 13.3}}, "ground_state": {"method": "r²SCAN", "program": "our DFT code", "energy_above_hull_meV_per_atom": 0, "magnetic_order": "none"}, "run_times": {"this_property": ["Our DFT code, r²SCAN single point with Bader charges (30 atoms, 120 k-points): 19 s on 16 vCPUs (AMD EPYC)."]}}